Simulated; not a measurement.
{"formula": "Nb5W4Mn", "space_group": "P4/mmm", "property": "magnetic ground state among collinear orders", "method": {"name": "r²SCAN", "program": "dft", "known_error": "On metals of V to Ni other than oxides and halides in our tests, it told rightly whether a magnet has a net moment or is an antiferromagnet in 82 of 96, made strong magnets' net moments 14% too large on average, and gave moments to 13 of 22 that have no magnetic order. Its competing phases and elements may have used any of our builds. Put on one zero, their energies agreed within 0.13 meV per atom in nine of ten, but about one magnetic run in fifty ended in another state."}, "notes": ["The moments are spins alone, and a site's is that within a sphere whose radius is about 0.4 of its atom's shortest bond.", "A label such as Nb3 counts that element's sites, in the structure's order.", "The values with spin–orbit coupling rest on a further run, with no atom moved and the spins started along c. All the others leave it out.", "Moments that are too large can reverse the polarisation's sign, as they do in iron.", "In our tests r²SCAN made most magnetic metals' net moments too large, a few by over half. A weak moment can be several times too large, and even a large one may not be real."], "caution": "Some of these results are doubtful; see the notes after them.", "values": {"magnetic_order": "ferrimagnetic", "kind_of_order_is_decided_in_this_method": true, "net_moment_μB_per_formula_unit": 0.93, "magnetisation_T": 0.066, "site_moments_μB": {"Nb3": -0.52, "W1": -0.05, "Mn": 2.57}, "spin_polarisation_at_fermi_level_percent": -16, "with_spin_orbit": {"sizes_of_spin_moments_μB": {"Nb": {"from": 0.0, "to": 0.51}, "Mn": 2.6}, "net_spin_moment_μB_per_formula_unit": 1.05}, "without_it_on_the_same_k_points": {"sizes_of_spin_moments_μB": {"Nb": {"from": 0.0, "to": 0.52}, "Mn": 2.6}, "net_spin_moment_μB_per_formula_unit": 0.94}, "list_of_orders": [{"order": "parallel spins on Mn with Nb3 opposed", "energy_meV_per_magnetic_atom": 0}, {"order": "spins opposed in none of the Mn–Mn pairs at 3.22 Å and all at 15.99 Å", "energy_meV_per_magnetic_atom": 10.9}, {"order": "spins opposed in 1/4 of the Mn–Mn pairs at 3.22 Å and none at 15.99 Å", "energy_meV_per_magnetic_atom": 90}, {"order": "spins opposed in half of the Mn–Mn pairs at 3.22 Å and none at 15.99 Å", "energy_meV_per_magnetic_atom": 114}]}, "structure": {"cell": {"a": 3.216, "c": 16.013}, "sites": [["Nb", "1a", 0, 0, 0], ["Nb", "2g", 0, 0, 0.2026], ["Nb", "2g", 0, 0, 0.4031], ["W", "2h", 0.5, 0.5, 0.101], ["W", "2h", 0.5, 0.5, 0.3038], ["Mn", "1d", 0.5, 0.5, 0.5]], "relaxed_in": "r²SCAN", "starting_structure": "a guess, made by putting other elements into a known structure and scaling its cell"}, "ground_state": {"method": "r²SCAN", "program": "dft", "energy_above_hull_meV_per_atom": 50}, "notes_on_the_results": {"notes": ["By their coarse meshes of k-points, the list's energies can be several meV off.", "The polarisation is averaged over about 0.1 eV, and is negative since it favours the minority spin.", "This is the lowest state found from 14 collinear starts. The list's distances and energies, per Mn, are from rougher runs with fewer k-points, on the structure relaxed from parallel spins. The list leaves out further states, from +118 up."]}}